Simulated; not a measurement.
{"property": "capture of carriers at a defect's level", "host": "crystalline InGaZnO₄, with Ga and Zn ordered in rows", "formula": "InGaZnO4", "space_group": "P2/m", "defect": "Sn on a site of In next to a vacancy of Zn", "symbol": "Sn_In–v_Zn", "level": "(+1/0)", "method": "Every value is calculated by DFT, and not measured, in a plane-wave PAW program. The cell has 168 sites, on r²SCAN's lattice. Each charge's start came from a search of many sites, shapes and spins in r²SCAN and HSE06, on an earlier build. HSE06 relaxed those starts. To find two states that a downhill path joins, one charge's structure is then given the other charge and relaxed. There is no spin–orbit coupling, dispersion term, vibrational entropy or narrowing of the gap by vibrations.", "no_result_in_HSE06": "When the lowest Sn_In–v_Zn(+1) was given an electron, it relaxed to a state 2.44 eV above the lowest Sn_In–v_Zn(0). When the lowest Sn_In–v_Zn(0) was given a hole, it relaxed to a state 1.43 eV above the lowest Sn_In–v_Zn(+1). No two localised states with their level in the gap were obtained. So it has no curves, which doesn't show that the real defect lacks this level.", "run_times": ["HSE06 relaxation and search for lower electronic states in the DFT code, 4 runs (167 atoms): 23 to 60 s each on one H100."]}